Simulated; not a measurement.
{"material": "Fm-3m LaMg₃(110) on Fd-3m La₂Zr₂O₇(110)", "family": "metals on semiconductors and insulators", "design": {"substrate": "La2Zr2O7", "film": "LaMg3", "fit": 1}, "method": "One abrupt interface between two stoichiometric slabs in vacuum, at 0 K, with the film strained to the substrate. Indices are on the axes of each space group's standard setting. Each crystal was relaxed beforehand in r²SCAN+rVV10 in VASP. The learned potential PET-MAD ranked its faces and endings, and with D3 chose the arrangement, and but for magnetic metals and some other magnets set the film's thinning and inner displacements and each slab's far face, which DFT holds as they are. r²SCAN+rVV10 in our DFT code (PAW, 480 eV, dipole correction) relaxed up to 6 Å on each side of the interface, and the same atoms of each slab alone, for up to three pairs of endings. The values are those of the pair with the highest work of separation less the cost of its two cuts, which is the potential's less what the bare slabs gain in DFT. Band edges are those of the unstrained bulk crystals in HSE06, plus any spin–orbit shift from r²SCAN in VASP, lined up by the atoms' potentials in each slab's middle, and followed to the interface along any field there.", "check_against_measurements": {"summary": "The barriers were compared with published measurements on 249 pairs, whatever face was measured and with a pair's two barriers related by its measured gap, and were 0.45 eV off for electrons and 0.53 for holes (root mean square), with the largest misses on wide gaps. Their differences between two substrates under one metal beat predicting none, though for electrons only narrowly without the gaps of over 5 eV, but those between two metals on one substrate didn't: they were 0.44 eV off against 0.38, though 70% of those measured at 0.2 eV or more had the right sign. The works were compared with those of 62 pairs, mostly from liquid drops on ceramics or glass and then raised by 28% (the median by which the solid metals' calculated surface energies exceed their liquids' measured surface tensions), and were 0.76 J/m² too high on average, most of all on nitrides, SiC and diamond, and their differences were worse than predicting none (1.04 against 0.54 J/m²). The dipole is unchecked. Where two metals' barriers were calculated to differ by 0.65 eV or more, the measured difference was typically a third of that, so a ranking of metals is the calculation's, and may not hold in real contacts. The 25 electron barriers that were calculated at 0.6 eV or less, with 1.5 eV or more for holes, were 0.5 eV too low on average. About a fifth of the library was added after this comparison: most of its magnets, ordered alloys and semimetals, every crystal of over 24 atoms, and those with Pr, Nd or a noble gas. Eleven electron barriers with those metals, seven of them Cr's, were then 0.77 eV off, or 0.43 without Cr on BN, which was 2.2 eV too low. Three more were stopped unfinished.", "properties": {"electron barrier": {"bar": "missed, with an error in a change of substrate of 0.63 eV, against a bar of 0.40 and 1.31 for predicting no change", "least_change_taken_as_resolved": "0.65 eV"}, "hole barrier": {"bar": "missed, with an error in a change of substrate of 0.80 eV, against a bar of 0.40 and 1.71 for predicting no change", "least_change_taken_as_resolved": "0.8 eV"}}, "failed": {"a barrier's change between two metals on one substrate": "an error of 0.44 eV, against a bar of 0.40 and 0.38 for predicting no change", "work of separation": "an error in a change of 1.04 J/m², against a bar of 0.45 and 0.54 for predicting no change"}}, "known_limit": "Against measurements of liquid metals on crystals with a gap, this method's works of separation did worse than predicting no change. They are those of ideal, clean faces, and can be many times the measured ones, above all on diamond, SiC and nitrides. Our DFT code often warns that a k-mesh, which is shifted off Γ, lacks the crystal's symmetry. For 107 bulk crystals with that warning, the HSE06 gaps were within 0.1 eV of VASP's. Its effect on the slabs is untested.", "warnings": ["Nothing tests how far the two crystals would react in time, or whether this interface could be grown. Other faces, endings or oxygen contents can give very different values."], "caution": "Some of these results are doubtful; see the notes after them.", "substrate": {"formula": "La2Zr2O7", "space_group": "Fd-3m", "lattice_lengths_A": [10.784, 10.784, 10.784], "face": "(110)", "cells_in_the_ending": 1, "outer_planes_before_relaxing": "O₂, LaZr at 0.3 Å, O₂ at 0.7 Å, La₂Zr₂O₆ at 2.2 Å (the cut goes through a plane of O₄, and leaves it partly filled, with O₂)", "on_the_relaxed_bare_face": "each element's outermost atom lies at a depth of 0.0 Å for O, 0.2 Å for La and 0.3 Å for Zr", "hse06_gap_eV": 5.55, "r2scan_rvv10_gap_without_spin_orbit_coupling_eV": 4.49, "spin_orbit_coupling_included": true, "bare_ionisation_energy_eV": 6.64, "bare_electron_affinity_eV": 1.1}, "film": {"formula": "LaMg3", "space_group": "Fm-3m", "lattice_lengths_A": [7.47, 7.47, 7.47], "face": "(110)", "cells_in_the_ending": 1, "outer_planes_before_relaxing": "LaMg₃, LaMg₃ at 2.6 Å", "on_the_relaxed_bare_face": "each element's outermost atom lies at a depth of 0.0 Å for Mg and 0.2 Å for La", "note": "The lattice lengths are the unstrained crystal's, and the bare levels the strained film's.", "bare_work_function_eV": 3.58}, "fit": "2 cells of LaMg₃(110) on 1 of La₂Zr₂O₇(110), with [001] along [1-10], in 82.2 Å² and 150 atoms; the film is strained by +2.1% and +2.1% in the plane and −1.2% along its normal", "values": {"electron_barrier_eV": 1.09, "hole_barrier_eV": 4.46, "work_of_separation_J_per_m2": 0.96, "shortest_distance_across_A": 2.04, "interface_dipole_eV": 1.39}, "standard_errors": {}, "definitions": {"electron_barrier_eV": "The substrate's conduction edge less the Fermi level.", "hole_barrier_eV": "The Fermi level less the substrate's valence edge.", "work_of_separation_J_per_m2": "The energy to part the interface into two relaxed slabs, with the film still strained.", "shortest_distance_across_A": "The shortest distance between an atom of the substrate and one of the film.", "interface_dipole_eV": "How far joining raises the film's levels against the substrate's, from where a common vacuum level puts them."}, "search": ["the learned potential PET-MAD, with D3's dispersion, relaxed 32 placings, and has a work of separation of 0.87 J/m² for this one", "La₂Zr₂O₇ ends, before relaxing and in one cell of its face, in O₂, LaZr at 0.3 Å, O₂ at 0.7 Å, La₂Zr₂O₆ at 2.2 Å (the cut goes through a plane of O₄, and leaves it partly filled, with O₂)", "LaMg₃ ends, before relaxing and in one cell of its face, in LaMg₃, LaMg₃ at 2.6 Å"], "other_endings": [], "bonding": "shortest distance across 2.04 Å (Mg–O, the film's atom first); contacts within 1.17 times their covalent radii and 0.7 Å of both atoms' shortest: Mg–O 3.6 per nm² at 2.04–2.11 Å, La–O 6.1 per nm² at 2.48–2.77 Å, La–Zr 1.2 per nm² at 3.22 Å, Mg–La 1.2 per nm² at 3.36 Å", "structure": {"cell_A": [[7.625, 0.0, 0.0], [0.0, 10.784, 0.0], [0.0, 0.0, 44.8]], "symbols": "O O La Zr O O La La Zr Zr O O O O O O O O O O La La Zr Zr O O O O La La Zr Zr O O O O O O O O O O La La Zr Zr O O O O La La Zr Zr O O O O O O O O O O La La Zr Zr O O O O La La Zr Zr O O O O O O O O O O La La Zr Zr O O O O La La Zr Zr O O O O O O O O La Zr O O La Mg Mg Mg La Mg Mg Mg La Mg Mg Mg La Mg Mg Mg La Mg Mg Mg La Mg Mg Mg La Mg Mg Mg La Mg Mg Mg La Mg Mg Mg La Mg Mg Mg", "substrate_atoms": 110, "positions_from_the_learned_potential_A": [[5.93, 8.13, 6.57], [1.7, 8.14, 6.57], [3.81, 9.62, 6.79], [7.62, 9.26, 6.89], [1.49, 0.01, 7.12], [6.13, 0.01, 7.12], [1.93, 6.74, 8.57], [5.7, 6.74, 8.57], [1.81, 1.2, 8.73], [5.82, 1.2, 8.73], [3.81, 8.34, 8.6], [0.0, 5.55, 8.72], [0.0, 2.13, 8.66], [3.81, 0.68, 8.44], [0.0, 8.57, 8.72], [3.81, 5.23, 8.65], [1.6, 10.75, 10.26], [2.25, 2.71, 10.11], [5.37, 2.71, 10.11], [6.03, 10.75, 10.26], [7.62, 4.05, 10.41], [3.81, 9.31, 10.65], [7.62, 9.36, 10.64], [3.81, 4.12, 10.42], [6.03, 8.11, 10.89], [5.38, 5.39, 10.93], [2.24, 5.39, 10.92], [1.6, 8.11, 10.9], [5.72, 1.35, 12.46], [1.91, 1.35, 12.46], [5.72, 6.74, 12.46], [1.91, 6.74, 12.46], [0.0, 2.7, 12.46], [3.81, 0.0, 12.46], [3.81, 7.63, 12.46], [0.0, 5.85, 12.46], [3.81, 3.16, 12.46], [0.0, 10.32, 12.46], [5.39, 5.39, 14.04], [6.05, 8.09, 14.04], [1.58, 8.09, 14.04], [2.23, 5.39, 14.04], [3.81, 9.44, 14.36], [0.0, 4.04, 14.36], [3.81, 4.04, 14.36], [0.0, 9.44, 14.36], [2.23, 2.7, 14.69], [1.58, 0.0, 14.69], [6.05, 0.0, 14.69], [5.39, 2.7, 14.69], [1.91, 6.74, 16.27], [5.72, 6.74, 16.27], [1.91, 1.35, 16.27], [5.72, 1.35, 16.27], [3.81, 8.09, 16.27], [0.0, 5.39, 16.27], [0.0, 2.23, 16.27], [3.81, 0.46, 16.27], [0.0, 8.55, 16.27], [3.81, 4.93, 16.27], [1.58, 0.0, 17.85], [2.23, 2.7, 17.85], [5.39, 2.7, 17.85], [6.05, 0.0, 17.85], [0.0, 4.04, 18.18], [3.81, 9.44, 18.18], [0.0, 9.44, 18.18], [3.81, 4.04, 18.18], [6.05, 8.09, 18.5], [5.39, 5.39, 18.5], [2.23, 5.39, 18.5], [1.58, 8.09, 18.5], [5.72, 1.35, 20.08], [1.91, 1.35, 20.08], [5.72, 6.74, 20.08], [1.91, 6.74, 20.08], [0.0, 2.7, 20.08], [3.81, 0.0, 20.08], [3.81, 7.63, 20.08], [0.0, 5.85, 20.08], [3.81, 3.16, 20.08], [0.0, 10.32, 20.08], [5.4, 5.37, 21.63], [6.01, 8.12, 21.65], [1.62, 8.13, 21.63], [2.22, 5.39, 21.65], [3.81, 9.31, 21.91], [7.62, 4.13, 22.03], [3.81, 4.09, 22.06], [0.02, 9.37, 21.91], [2.18, 2.75, 22.42], [1.53, 0.02, 22.35], [6.05, 10.77, 22.32], [5.4, 2.72, 22.45], [1.97, 6.6, 23.96], [5.67, 6.64, 23.92], [1.84, 1.34, 23.84], [5.76, 1.24, 23.81], [3.81, 8.21, 23.96], [7.62, 5.46, 23.89], [7.59, 2.06, 24.25], [3.8, 0.59, 24.01], [0.01, 8.41, 23.77], [3.83, 5.15, 23.83], [1.46, 10.75, 25.4], [6.12, 10.75, 25.46], [3.68, 9.68, 25.71], [7.59, 9.23, 25.57], [6.15, 7.89, 26.19], [1.57, 8.02, 26.18], [7.51, 6.5, 38.07], [3.69, 6.5, 37.92], [1.83, 9.19, 38.23], [5.56, 9.2, 38.23], [3.69, 9.2, 35.59], [7.51, 9.19, 35.58], [5.58, 6.5, 35.51], [1.81, 6.5, 35.51], [7.51, 6.5, 32.97], [3.7, 6.5, 32.97], [1.75, 9.2, 32.97], [5.64, 9.19, 32.97], [3.75, 9.33, 30.45], [7.51, 9.17, 30.61], [5.72, 6.52, 30.28], [1.74, 6.65, 30.37], [0.09, 6.31, 27.43], [3.71, 6.56, 28.11], [1.58, 9.12, 28.18], [5.88, 8.98, 28.12], [7.51, 1.11, 38.07], [3.69, 1.11, 37.92], [1.83, 3.8, 38.23], [5.56, 3.8, 38.23], [3.69, 3.8, 35.59], [7.51, 3.8, 35.58], [5.58, 1.11, 35.51], [1.81, 1.11, 35.51], [7.51, 1.11, 32.97], [3.7, 1.11, 32.97], [1.75, 3.8, 32.97], [5.64, 3.8, 32.97], [3.59, 3.83, 30.3], [7.54, 3.88, 30.27], [5.9, 1.17, 30.13], [1.55, 1.1, 30.21], [0.07, 1.48, 26.92], [3.71, 1.18, 28.16], [2.51, 3.82, 26.93], [5.44, 3.86, 27.66]], "relaxed_positions_A": [[5.93, 8.13, 6.57], [1.7, 8.14, 6.57], [3.81, 9.62, 6.79], [7.62, 9.26, 6.89], [1.49, 0.01, 7.12], [6.13, 0.01, 7.12], [1.93, 6.74, 8.57], [5.7, 6.74, 8.57], [1.81, 1.2, 8.73], [5.82, 1.2, 8.73], [3.81, 8.34, 8.6], [0.0, 5.55, 8.72], [0.0, 2.13, 8.66], [3.81, 0.68, 8.44], [0.0, 8.57, 8.72], [3.81, 5.23, 8.65], [1.6, 10.75, 10.26], [2.25, 2.71, 10.11], [5.37, 2.71, 10.11], [6.03, 10.75, 10.26], [7.62, 4.05, 10.41], [3.81, 9.31, 10.65], [7.62, 9.36, 10.64], [3.81, 4.12, 10.42], [6.03, 8.11, 10.89], [5.38, 5.39, 10.93], [2.24, 5.39, 10.92], [1.6, 8.11, 10.9], [5.72, 1.35, 12.46], [1.91, 1.35, 12.46], [5.72, 6.74, 12.46], [1.91, 6.74, 12.46], [0.0, 2.7, 12.46], [3.81, 0.0, 12.46], [3.81, 7.63, 12.46], [0.0, 5.85, 12.46], [3.81, 3.16, 12.46], [0.0, 10.32, 12.46], [5.39, 5.39, 14.04], [6.05, 8.09, 14.04], [1.58, 8.09, 14.04], [2.23, 5.39, 14.04], [3.81, 9.44, 14.36], [0.0, 4.04, 14.36], [3.81, 4.04, 14.36], [0.0, 9.44, 14.36], [2.23, 2.7, 14.69], [1.58, 0.0, 14.69], [6.05, 0.0, 14.69], [5.39, 2.7, 14.69], [1.91, 6.74, 16.27], [5.72, 6.74, 16.27], [1.91, 1.35, 16.27], [5.72, 1.35, 16.27], [3.81, 8.09, 16.27], [0.0, 5.39, 16.27], [0.0, 2.23, 16.27], [3.81, 0.46, 16.27], [0.0, 8.55, 16.27], [3.81, 4.93, 16.27], [1.58, 0.0, 17.85], [2.23, 2.7, 17.85], [5.39, 2.7, 17.85], [6.05, 0.0, 17.85], [0.0, 4.04, 18.18], [3.81, 9.44, 18.18], [0.0, 9.44, 18.18], [3.81, 4.04, 18.18], [6.05, 8.09, 18.5], [5.39, 5.39, 18.5], [2.23, 5.39, 18.5], [1.58, 8.09, 18.5], [5.72, 1.35, 20.08], [1.91, 1.35, 20.08], [5.72, 6.74, 20.08], [1.91, 6.74, 20.08], [0.0, 2.7, 20.08], [3.81, 0.0, 20.08], [3.81, 7.63, 20.08], [0.0, 5.85, 20.08], [3.81, 3.16, 20.08], [0.0, 10.32, 20.08], [5.39, 5.36, 21.67], [6.04, 8.11, 21.62], [1.6, 8.12, 21.62], [2.24, 5.38, 21.67], [3.83, 9.42, 21.97], [7.62, 3.99, 22.13], [3.81, 3.97, 22.11], [0.0, 9.46, 21.92], [2.09, 2.7, 22.23], [1.6, 0.01, 22.29], [6.03, 10.79, 22.33], [5.5, 2.69, 22.28], [1.98, 6.72, 23.72], [5.7, 6.68, 23.78], [1.92, 1.36, 23.83], [5.66, 1.34, 23.88], [3.85, 8.16, 23.97], [7.68, 5.46, 24.23], [7.61, 2.06, 24.02], [3.79, 0.29, 23.86], [0.01, 8.4, 23.72], [3.82, 5.14, 23.88], [1.44, 10.77, 25.39], [6.15, 10.71, 25.41], [3.67, 9.64, 25.73], [7.61, 9.2, 25.53], [6.3, 7.69, 26.09], [1.58, 7.98, 26.07], [7.38, 6.24, 38.1], [3.57, 6.24, 37.96], [1.7, 8.94, 38.27], [5.44, 8.94, 38.27], [3.57, 8.94, 35.62], [7.39, 8.93, 35.61], [5.46, 6.24, 35.54], [1.69, 6.24, 35.54], [7.38, 6.24, 33.0], [3.57, 6.24, 33.0], [1.63, 8.94, 33.0], [5.52, 8.94, 33.0], [3.68, 8.94, 30.39], [7.39, 8.98, 30.57], [5.73, 6.15, 30.12], [1.44, 6.32, 30.16], [0.15, 5.7, 26.69], [3.61, 6.17, 27.98], [1.51, 8.61, 28.08], [5.91, 8.35, 28.01], [7.38, 0.85, 38.1], [3.57, 0.85, 37.96], [1.7, 3.54, 38.27], [5.44, 3.54, 38.27], [3.57, 3.55, 35.62], [7.39, 3.54, 35.61], [5.46, 0.85, 35.54], [1.69, 0.85, 35.54], [7.38, 0.85, 33.0], [3.57, 0.85, 33.0], [1.63, 3.55, 33.0], [5.52, 3.54, 33.0], [3.43, 3.58, 30.44], [7.43, 3.54, 30.32], [5.65, 0.94, 30.26], [1.55, 0.78, 30.33], [-0.06, 1.19, 27.17], [3.58, 1.14, 28.2], [3.7, 3.85, 25.46], [5.45, 3.64, 27.85]], "largest_force_eV_per_A": 0.047}, "notes_on_the_results": {"warnings": ["La₂Zr₂O₇'s bare levels, and so the dipole, are those of its partly filled plane, and may be far from a real surface's. So may the line-up, where the crystals hardly bond.", "The joined cell has rearranged, moving an atom of Mg in LaMg₃ by 3.1 Å, and another search could end elsewhere.", "The crystals have begun to react or mix, and the values include that. These atoms have lost at least half of their shortest bonds to their own crystal, and are bonded to the other: 1 Mg of LaMg₃ (from La to O)."]}, "run_times": ["structure search with the learned potential PET-MAD and D3 (150 atoms): 402 s on 16 vCPUs (AMD EPYC).", "r²SCAN+rVV10 potentials and edges of a bulk crystal in our DFT code (22 atoms): 9 s on 16 vCPUs (AMD EPYC).", "HSE06 band edges of a bulk crystal in our DFT code (22 atoms): 13 s on 60 vCPUs (AMD EPYC).", "r²SCAN+rVV10 relaxation of a slab in our DFT code, 4 runs (40 to 150 atoms): 53 to 2,293 s each on 16 vCPUs (Intel Xeon).", "r²SCAN+rVV10 single point of a slab in our DFT code, 3 runs (40 to 150 atoms): 44 to 451 s each on 16 vCPUs (Intel Xeon)."]}